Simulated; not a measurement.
{"series": "Grain boundaries in NiSi2 (fluorite): symmetric tilt about [11-2]", "what_changes": "the tilt angle, which is 0° on (1-10)", "about": "These values are gathered from the members' own records, and the series may have further members that aren't given here. A pair of members is compared in the methods that have both. The methods disagree on it if two put it in opposite orders, each by more than any stated margin, and it's otherwise too close to tell if one is within that margin. Signs are counted likewise. A percentage is null where the mean size is within the margin. Agreement between methods doesn't show that they're right.", "quantities": [{"quantity": "the boundary's energy, in J/m²"}, {"quantity": "the work of separation, in J/m²"}, {"quantity": "the excess volume, in Å³/Å²", "methods_and_checks": ["DFT at 0 K in the DFT code, on the lowest form that a search with potentials found, but for any that was set aside. r²SCAN relaxed it, and PBEsol and RPBE are single points, scaled to their own bulk volumes. The boundary has the crystal's own composition. The parted faces keep the boundary's repeat, with no larger reconstruction, and may keep part of the boundary. A larger repeat or a further search may find a weaker cut. Our energies of conducting compounds' boundaries have no lab check, as we found no usable measurement."], "members": [{"member": "23.1°, Σ75 (7-51)[11-2] symmetric tilt boundary", "note": "Few or none of the search's random starts led straight to this form, so a lower one may well exist. The grains are distorted even in their middles (an atom's neighbours lie up to 0.28 Å from their places), so the two boundaries interact. ", "r²SCAN": 0.3}, {"member": "44.4°, Σ21 (4-21)[11-2] symmetric tilt boundary", "r²SCAN": 0.26}, {"member": "63.0°, Σ11 (113)[1-10] symmetric tilt boundary", "r²SCAN": 0.31}, {"member": "78.5°, Σ15 (5-12)[11-2] symmetric tilt boundary", "r²SCAN": 0.33}, {"member": "85.1°, Σ59 (7-13)[11-2] symmetric tilt boundary", "r²SCAN": 0.38}, {"member": "101.5°, Σ5 (210)[001] symmetric tilt boundary", "note": "Few or none of the search's random starts led straight to this form, so a lower one may well exist. ", "r²SCAN": 0.22}, {"member": "122.9°, Σ35 (513)[11-2] symmetric tilt boundary", "note": "Few or none of the search's random starts led straight to this form, so a lower one may well exist. ", "r²SCAN": 0.23}, {"member": "135.6°, Σ7 (321)[-111] symmetric tilt boundary", "r²SCAN": 0.4}, {"member": "143.8°, Σ83 (735)[11-2] symmetric tilt boundary", "r²SCAN": 0.27}, {"member": "149.6°, Σ29 (423)[11-2] symmetric tilt boundary", "r²SCAN": 0.4}, {"member": "180.0°, Σ3 (111)[1-10] symmetric tilt boundary", "r²SCAN": 0.82}]}]}